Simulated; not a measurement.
{"material": "Ia-3 Dy₂O₃(110) on F-43m InP(110)", "family": "junctions of semiconductors and insulators", "design": {"substrate": "InP", "film": "Dy2O3", "fit": 1}, "method": "One abrupt interface between two stoichiometric slabs in vacuum, at 0 K, with the film strained to the substrate. Indices are on the axes of each space group's standard setting. Each crystal was relaxed beforehand in r²SCAN+rVV10 in VASP. The learned potential PET-MAD ranked its faces and endings, and with D3 chose the arrangement, and but for magnetic metals and some other magnets set the film's thinning and inner displacements and each slab's far face, which DFT holds as they are. r²SCAN+rVV10 in our DFT code (PAW, 480 eV, dipole correction) relaxed up to 6 Å on each side of the interface, and the same atoms of each slab alone, for up to three pairs of endings. The values are those of the pair with the highest work of separation less the cost of its two cuts, which is the potential's less what the bare slabs gain in DFT. Band edges are those of the unstrained bulk crystals in HSE06, plus any spin–orbit shift from r²SCAN in VASP, lined up by the atoms' potentials in each slab's middle, and followed to the interface along any field there.", "check_against_measurements": {"summary": "The valence offsets were compared with published measurements on 103 pairs, whatever face was measured, and the conduction offsets on 40, many of them derived from measured gaps. They were 0.91 and 0.93 eV off (root mean square). Half of the valence offsets were within 0.38 eV, but 19 missed by over 1 eV, and the worst by 3.9 eV. Sorted afterwards, those with a face that is said to be made neutral by a partly filled plane, or with a warning of a field, did no better than predicting no change, and those with a gap of over 6 eV were about 1.2 eV off. The work and the dipole are unchecked. About a fifth of the library was added after this comparison: most of its magnets, ordered alloys and semimetals, every crystal of over 24 atoms, and those with Pr, Nd or a noble gas.", "properties": {"valence offset": {"bar": "missed, with a mean error in a change of 0.92 eV, against a bar of 0.35 and 1.76 for predicting no change", "least_change_taken_as_resolved": "0.95 eV"}, "conduction offset": {"bar": "missed, with a mean error in a change of 0.70 eV, against a bar of 0.35 and 1.42 for predicting no change", "least_change_taken_as_resolved": "0.95 eV"}}}, "known_limit": "Where our DFT code holds a lanthanide's 4f shell in the core, it uses pslibrary's PAW files with an added f projector. That projector was set by agreement with VASP, so a repeat in VASP isn't wholly independent. Our DFT code often warns that a k-mesh, which is shifted off Γ, lacks the crystal's symmetry. For 107 bulk crystals with that warning, the HSE06 gaps were within 0.1 eV of VASP's. Its effect on the slabs is untested.", "warnings": ["The 4f electrons of Dy are held in the core, as for a trivalent atom, by pslibrary's PAW files with an added f projector that was set by agreement with VASP.", "Only those faces of Dy₂O₃ that have small cells were tried, so it may have one of lower energy.", "Nothing tests how far the two crystals would react in time, or whether this interface could be grown. Other faces, endings or oxygen contents can give very different values."], "substrate": {"formula": "InP", "space_group": "F-43m", "lattice_lengths_A": [5.886, 5.886, 5.886], "face": "(110)", "cells_in_the_ending": 1, "outer_planes_before_relaxing": "InP, InP at 2.1 Å", "on_the_relaxed_bare_face": "each element's outermost atom lies at a depth of 0.0 Å for P and 0.7 Å for In", "hse06_gap_eV": 1.38, "r2scan_rvv10_gap_without_spin_orbit_coupling_eV": 1.06, "spin_orbit_coupling_included": true, "bare_ionisation_energy_eV": 5.62, "bare_electron_affinity_eV": 4.23}, "film": {"formula": "Dy2O3", "space_group": "Ia-3", "lattice_lengths_A": [10.57, 10.57, 10.57], "face": "(110)", "cells_in_the_ending": 1, "outer_planes_before_relaxing": "Dy₃O₃, DyO₃ at 0.4 Å, DyO₃ at 1.9 Å, Dy₃O₂ at 2.2 Å", "on_the_relaxed_bare_face": "each element's outermost atom lies at a depth of 0.0 Å for O and 0.0 Å for Dy", "note": "The lattice lengths are the unstrained crystal's, and the bare levels the strained film's.", "hse06_gap_eV": 5.49, "r2scan_rvv10_gap_without_spin_orbit_coupling_eV": 4.43, "spin_orbit_coupling_included": true, "bare_ionisation_energy_eV": 5.81, "bare_electron_affinity_eV": 0.32}, "fit": "2 cells of Dy₂O₃(110) on 6 of InP(110), with [001] along [1-1-1], in 147.0 Å² and 332 atoms; the film is strained by −3.5% and −3.5% in the plane and +3.4% along its normal", "values": {"valence_offset_eV": -1.91, "conduction_offset_eV": 2.2, "work_of_separation_J_per_m2": 0.76, "shortest_distance_across_A": 2.15, "interface_dipole_eV": -1.72, "alignment": "straddling (type I), with the lower conduction edge in InP and the higher valence edge in InP"}, "standard_errors": {}, "definitions": {"valence_offset_eV": "The film's valence edge less the substrate's.", "conduction_offset_eV": "The film's conduction edge less the substrate's.", "work_of_separation_J_per_m2": "The energy to part the interface into two relaxed slabs, with the film still strained.", "shortest_distance_across_A": "The shortest distance between an atom of the substrate and one of the film.", "interface_dipole_eV": "How far joining raises the film's levels against the substrate's, from where a common vacuum level puts them."}, "search": ["the learned potential PET-MAD, with D3's dispersion, relaxed 64 placings of 2 pairs of endings, and has a work of separation of 0.80 J/m² for this one", "InP ends, before relaxing and in one cell of its face, in InP, InP at 2.1 Å", "Dy₂O₃ ends, before relaxing and in one cell of its face, in Dy₃O₃, DyO₃ at 0.4 Å, DyO₃ at 1.9 Å, Dy₃O₂ at 2.2 Å", "the potential has no spin, and was given Y in place of Dy"], "other_endings": ["in the same DFT with Dy₂O₃ ending in DyO₃, Dy₃O₂ at 0.4 Å, O at 0.6 Å, Dy₃O₃ at 2.1 Å, which ranks 0.07 J/m² behind: valence offset −1.91 eV, conduction offset +2.20 eV, dipole −1.49 eV and work of separation 0.69 J/m², with a bare ionisation energy of 6.04 eV for Dy₂O₃ and O–In nearest across (its joined cell's furthest atom, of O, moved 1.39 Å; less sure, for a rearranged joined cell)"], "bonding": "shortest distance across 2.15 Å (O–In, the film's atom first); contacts within 1.17 times their covalent radii and 0.7 Å of both atoms' shortest: O–In 3.4 per nm² at 2.15–2.39 Å, Dy–P 5.4 per nm² at 2.87–3.32 Å, Dy–In 1.4 per nm² at 3.37–3.59 Å", "structure": {"cell_A": [[8.324, 5.886, 0.0], [-8.324, 11.772, 0.0], [0.0, 0.0, 56.0]], "symbols": "In P In P In P In P In P In P In P In P In P In P In P In P In P In P In P In P In P In P In P In P In P In P In P In P In P In P In P In P In P In P In P In P In P In P In P In P In P In P In P In P In P In P In P In P In P In P In P In P In P In P In P In P In P In P In P In P In P In P In P In P In P In P In P In P In P In P O Dy O O Dy Dy O O Dy O Dy O O O Dy Dy O O O Dy O Dy O O Dy Dy O O Dy O Dy O O O Dy Dy O O O Dy O Dy O O Dy Dy O O Dy O Dy O O O Dy Dy O O O Dy O Dy O O Dy Dy O O Dy O Dy O O O Dy Dy O O O Dy O Dy O O Dy Dy O O Dy O Dy O O O Dy Dy O O O Dy O Dy O O Dy Dy O O Dy O Dy O O O Dy Dy O O O Dy O Dy O O Dy Dy O O Dy O Dy O O O Dy Dy O O O Dy O Dy O O Dy Dy O O Dy O Dy O O O Dy Dy O O O Dy O Dy O O Dy Dy O O Dy O Dy O O O Dy Dy O O O Dy O Dy O O Dy Dy O O Dy O Dy O O O Dy Dy O O O Dy", "substrate_atoms": 132, "positions_from_the_learned_potential_A": [[4.16, 11.35, 8.09], [-2.08, 10.12, 7.43], [-2.08, 8.82, 9.65], [-4.16, 7.35, 9.75], [4.16, 11.75, 11.84], [-2.08, 10.27, 11.78], [-2.08, 8.83, 13.89], [-4.16, 7.36, 13.89], [-4.16, 5.89, 15.97], [-2.08, 10.3, 15.97], [-2.08, 8.83, 18.05], [-4.16, 7.36, 18.05], [-4.16, 5.89, 20.13], [-2.08, 10.3, 20.13], [-2.08, 8.83, 22.21], [-4.16, 7.36, 22.21], [4.21, 11.63, 24.12], [-2.11, 10.38, 24.21], [-2.09, 8.99, 26.31], [-4.11, 7.49, 25.96], [4.08, 11.59, 27.59], [-2.2, 10.14, 28.52], [-4.16, 11.35, 8.09], [-2.08, 16.01, 7.43], [-2.08, 14.7, 9.65], [-4.16, 13.24, 9.75], [-4.16, 11.75, 11.84], [-2.08, 16.15, 11.78], [-2.08, 14.72, 13.89], [-4.16, 13.24, 13.89], [-4.16, 11.77, 15.97], [-2.08, 16.19, 15.97], [-2.08, 14.72, 18.05], [-4.16, 13.24, 18.05], [-4.16, 11.77, 20.13], [-2.08, 16.19, 20.13], [-2.08, 14.72, 22.21], [-4.16, 13.24, 22.21], [-4.19, 11.86, 24.35], [-2.1, 16.16, 24.36], [-2.11, 14.78, 26.55], [-4.2, 13.27, 26.52], [-4.43, 11.51, 28.4], [-1.98, 15.98, 28.83], [-0.0, 17.24, 8.09], [2.08, 4.23, 7.43], [2.08, 2.93, 9.65], [0.0, 1.47, 9.75], [0.0, 17.64, 11.84], [2.08, 4.38, 11.78], [2.08, 2.94, 13.89], [0.0, 1.47, 13.89], [0.0, 0.0, 15.97], [2.08, 4.41, 15.97], [2.08, 2.94, 18.05], [0.0, 1.47, 18.05], [0.0, 0.0, 20.13], [2.08, 4.41, 20.13], [2.08, 2.94, 22.21], [0.0, 1.47, 22.21], [8.28, 5.91, 24.32], [2.09, 4.41, 24.3], [2.07, 2.99, 26.43], [0.06, 1.4, 26.5], [0.21, 17.2, 28.29], [2.03, 4.56, 28.47], [-0.0, 5.47, 8.09], [2.08, 10.12, 7.43], [2.08, 8.82, 9.65], [0.0, 7.35, 9.75], [0.0, 5.87, 11.84], [2.08, 10.27, 11.78], [2.08, 8.83, 13.89], [-0.0, 7.36, 13.89], [0.0, 5.89, 15.97], [2.08, 10.3, 15.97], [2.08, 8.83, 18.05], [-0.0, 7.36, 18.05], [0.0, 5.89, 20.13], [2.08, 10.3, 20.13], [2.08, 8.83, 22.21], [-0.0, 7.36, 22.21], [0.02, 5.87, 24.24], [2.09, 10.25, 24.33], [2.2, 8.8, 26.48], [-0.0, 7.52, 26.23], [-0.11, 5.63, 27.8], [2.15, 10.35, 28.55], [-0.0, 11.35, 8.09], [-6.24, 10.12, 7.43], [2.08, 14.7, 9.65], [0.0, 13.24, 9.75], [0.0, 11.75, 11.84], [-6.24, 10.27, 11.78], [2.08, 14.72, 13.89], [0.0, 13.24, 13.89], [0.0, 11.77, 15.97], [-6.24, 10.3, 15.97], [2.08, 14.72, 18.05], [0.0, 13.24, 18.05], [0.0, 11.77, 20.13], [-6.24, 10.3, 20.13], [2.08, 14.72, 22.21], [0.0, 13.24, 22.21], [-0.0, 11.78, 24.31], [-6.27, 10.37, 24.2], [1.99, 14.58, 26.08], [-0.09, 13.19, 26.44], [-0.09, 11.53, 28.46], [-6.19, 9.78, 28.27], [4.16, 5.47, 8.09], [-2.08, 4.23, 7.43], [6.25, 8.82, 9.65], [4.16, 7.35, 9.75], [4.16, 5.87, 11.84], [-2.08, 4.38, 11.78], [6.24, 8.83, 13.89], [4.16, 7.36, 13.89], [4.16, 5.89, 15.97], [-2.08, 4.41, 15.97], [6.24, 8.83, 18.05], [4.16, 7.36, 18.05], [4.16, 5.89, 20.13], [-2.08, 4.41, 20.13], [6.24, 8.83, 22.21], [4.16, 7.36, 22.21], [4.17, 5.91, 24.39], [-2.02, 4.33, 24.31], [6.25, 8.68, 26.39], [4.2, 7.23, 26.64], [4.4, 5.92, 29.03], [-2.2, 4.45, 28.3], [0.09, 9.77, 48.57], [-1.87, 14.59, 48.43], [-2.11, 12.43, 48.52], [-5.82, 10.1, 48.4], [0.12, 11.89, 48.24], [-4.11, 8.93, 48.16], [-2.23, 7.89, 48.39], [2.3, 2.65, 48.02], [2.08, 9.21, 48.0], [0.1, 14.14, 47.96], [-1.05, 9.09, 46.83], [-5.08, 8.0, 46.51], [-2.78, 14.42, 46.5], [-3.14, 9.95, 46.54], [-2.72, 12.11, 46.4], [1.38, 6.23, 46.46], [-4.87, 12.43, 46.22], [-0.59, 11.28, 46.26], [0.93, 8.36, 46.26], [3.32, 2.91, 46.1], [0.14, 5.36, 44.78], [-3.88, 8.85, 44.69], [-1.65, 8.27, 44.71], [1.91, 11.17, 44.5], [2.18, 8.98, 44.44], [-1.95, 14.87, 44.44], [-5.84, 9.74, 44.39], [-2.26, 12.63, 44.22], [-0.05, 12.05, 44.19], [4.27, 3.79, 44.11], [1.04, 6.2, 42.79], [-4.86, 12.56, 42.67], [-3.35, 9.6, 42.65], [0.94, 8.47, 42.62], [-1.23, 8.77, 42.51], [3.0, 2.93, 42.51], [-0.78, 10.91, 42.4], [-1.14, 6.48, 42.37], [1.14, 12.9, 42.35], [-2.89, 11.76, 42.24], [-4.09, 6.78, 40.9], [-6.05, 11.73, 40.85], [2.07, 6.5, 40.81], [-1.85, 12.92, 40.65], [-4.05, 8.98, 40.58], [0.12, 11.92, 40.58], [2.08, 10.93, 40.51], [-1.84, 8.51, 40.35], [-2.04, 6.23, 40.31], [-4.0, 11.18, 40.26], [3.12, 3.25, 38.92], [-0.91, 10.94, 38.81], [1.38, 8.53, 38.79], [1.02, 12.93, 38.76], [1.46, 6.25, 38.65], [-2.77, 12.09, 38.65], [-0.71, 6.55, 38.54], [-4.74, 8.36, 38.51], [-3.23, 14.23, 38.49], [-0.81, 8.81, 38.37], [-4.04, 11.24, 37.04], [0.27, 11.79, 36.99], [2.49, 2.38, 36.95], [-2.25, 8.23, 36.79], [-1.96, 14.87, 36.72], [2.2, 8.98, 36.71], [-1.68, 12.68, 36.65], [1.9, 6.75, 36.48], [-4.2, 9.11, 36.45], [0.11, 9.66, 36.39], [-3.12, 12.07, 35.04], [-0.69, 6.69, 34.94], [0.8, 12.6, 34.93], [-3.24, 14.35, 34.96], [2.94, 2.85, 34.75], [-1.17, 8.83, 34.77], [-4.98, 7.98, 34.68], [-5.32, 12.35, 34.55], [-3.04, 9.93, 34.66], [1.28, 5.83, 34.54], [-0.08, 9.83, 33.07], [-1.93, 14.75, 33.2], [-2.02, 12.48, 33.14], [-6.05, 9.99, 32.81], [0.13, 12.01, 32.85], [-4.06, 8.93, 32.81], [-2.08, 7.97, 32.75], [2.34, 2.6, 32.49], [2.01, 9.11, 32.58], [0.12, 14.21, 32.5], [-1.16, 9.23, 31.2], [-5.2, 7.87, 31.16], [-3.08, 14.41, 31.41], [-3.08, 10.35, 31.54], [-2.6, 12.31, 30.99], [1.34, 6.15, 31.04], [-4.76, 12.56, 30.26], [-0.43, 11.7, 30.64], [0.66, 8.12, 30.84], [3.37, 3.0, 30.63], [0.09, 0.94, 48.57], [-1.87, 5.76, 48.43], [-2.11, 3.6, 48.52], [2.5, 7.16, 48.4], [0.12, 3.06, 48.24], [4.22, 5.98, 48.16], [6.1, 4.95, 48.39], [2.3, 11.47, 48.02], [-6.25, 12.15, 48.0], [0.1, 5.31, 47.96], [7.27, 6.14, 46.83], [3.25, 5.06, 46.51], [-2.78, 5.59, 46.5], [5.18, 7.0, 46.54], [5.61, 9.16, 46.4], [1.38, 15.06, 46.46], [3.45, 9.49, 46.22], [-0.59, 2.45, 46.26], [-7.39, 11.3, 46.26], [3.32, 11.74, 46.1], [0.14, 14.19, 44.78], [4.45, 5.91, 44.69], [6.67, 5.33, 44.71], [1.91, 2.34, 44.5], [-6.15, 11.92, 44.44], [-1.95, 6.04, 44.44], [2.48, 6.8, 44.39], [-2.26, 3.8, 44.22], [-0.05, 3.22, 44.19], [-4.05, 6.74, 44.11], [1.04, 15.03, 42.79], [3.46, 9.62, 42.67], [4.97, 6.66, 42.65], [-7.38, 11.41, 42.62], [7.1, 5.82, 42.51], [3.0, 11.76, 42.51], [-0.78, 2.08, 42.4], [-1.14, 15.31, 42.37], [1.14, 4.08, 42.35], [5.44, 8.82, 42.24], [4.23, 3.84, 40.9], [2.27, 8.79, 40.85], [-6.25, 9.44, 40.81], [-1.85, 4.09, 40.65], [4.28, 6.04, 40.58], [0.12, 3.09, 40.58], [2.08, 2.1, 40.51], [6.48, 5.57, 40.35], [-2.04, 15.05, 40.31], [4.33, 8.23, 40.26], [3.12, 12.08, 38.92], [-0.91, 2.11, 38.81], [-6.95, 11.47, 38.79], [1.02, 4.11, 38.76], [1.46, 15.08, 38.65], [5.55, 9.15, 38.65], [-0.71, 15.38, 38.54], [3.58, 5.41, 38.51], [-3.23, 5.4, 38.49], [7.52, 5.87, 38.37], [4.28, 8.3, 37.04], [0.27, 2.96, 36.99], [2.49, 11.21, 36.95], [6.08, 5.28, 36.79], [-1.96, 6.04, 36.72], [-6.13, 11.92, 36.71], [-1.68, 3.85, 36.65], [-6.42, 9.69, 36.48], [4.12, 6.17, 36.45], [0.11, 0.83, 36.39], [5.17, 9.15, 35.05], [-0.7, 15.55, 34.97], [0.84, 3.69, 34.93], [-3.24, 5.53, 34.9], [2.92, 11.71, 34.8], [7.18, 5.9, 34.79], [3.4, 5.02, 34.6], [2.96, 9.4, 34.65], [5.29, 7.03, 34.62], [1.28, 14.75, 34.51], [0.18, 0.79, 33.14], [-1.89, 5.83, 33.13], [-2.05, 3.52, 33.12], [2.26, 6.96, 32.9], [0.11, 3.02, 32.85], [4.29, 6.12, 32.79], [6.24, 5.12, 32.8], [2.27, 11.41, 32.69], [-6.13, 12.1, 32.37], [0.17, 5.22, 32.53], [7.29, 6.21, 31.21], [3.33, 5.17, 31.0], [-2.83, 5.57, 31.19], [5.24, 7.0, 30.69], [5.71, 9.2, 30.93], [1.41, 14.99, 30.97], [3.6, 9.41, 31.25], [-0.57, 2.41, 30.91], [-7.46, 11.26, 30.61], [3.43, 11.61, 30.89]], "relaxed_positions_A": [[4.16, 11.35, 8.09], [-2.08, 10.12, 7.43], [-2.08, 8.82, 9.65], [-4.16, 7.35, 9.75], [4.16, 11.75, 11.84], [-2.08, 10.27, 11.78], [-2.08, 8.83, 13.89], [-4.16, 7.36, 13.89], [-4.16, 5.89, 15.97], [-2.08, 10.3, 15.97], [-2.08, 8.83, 18.05], [-4.16, 7.36, 18.05], [-4.16, 5.89, 20.13], [-2.08, 10.3, 20.13], [-2.08, 8.83, 22.21], [-4.16, 7.36, 22.21], [4.21, 11.63, 24.12], [-2.11, 10.38, 24.22], [-2.1, 8.99, 26.31], [-4.12, 7.48, 25.96], [4.09, 11.58, 27.58], [-2.21, 10.12, 28.53], [-4.16, 11.35, 8.09], [-2.08, 16.01, 7.43], [-2.08, 14.7, 9.65], [-4.16, 13.24, 9.75], [-4.16, 11.75, 11.84], [-2.08, 16.15, 11.78], [-2.08, 14.72, 13.89], [-4.16, 13.24, 13.89], [-4.16, 11.77, 15.97], [-2.08, 16.19, 15.97], [-2.08, 14.72, 18.05], [-4.16, 13.24, 18.05], [-4.16, 11.77, 20.13], [-2.08, 16.19, 20.13], [-2.08, 14.72, 22.21], [-4.16, 13.24, 22.21], [-4.18, 11.86, 24.36], [-2.1, 16.17, 24.36], [-2.1, 14.8, 26.55], [-4.19, 13.27, 26.53], [-4.43, 11.51, 28.42], [-1.96, 15.98, 28.83], [-0.0, 17.24, 8.09], [2.08, 4.23, 7.43], [2.08, 2.93, 9.65], [0.0, 1.47, 9.75], [0.0, 17.64, 11.84], [2.08, 4.38, 11.78], [2.08, 2.94, 13.89], [0.0, 1.47, 13.89], [0.0, 0.0, 15.97], [2.08, 4.41, 15.97], [2.08, 2.94, 18.05], [0.0, 1.47, 18.05], [0.0, 0.0, 20.13], [2.08, 4.41, 20.13], [2.08, 2.94, 22.21], [0.0, 1.47, 22.21], [8.28, 5.92, 24.33], [2.09, 4.41, 24.3], [2.07, 3.0, 26.43], [0.06, 1.4, 26.52], [0.24, 17.18, 28.31], [2.03, 4.55, 28.49], [-0.0, 5.47, 8.09], [2.08, 10.12, 7.43], [2.08, 8.82, 9.65], [0.0, 7.35, 9.75], [0.0, 5.87, 11.84], [2.08, 10.27, 11.78], [2.08, 8.83, 13.89], [0.0, 7.36, 13.89], [0.0, 5.89, 15.97], [2.08, 10.3, 15.97], [2.08, 8.83, 18.05], [0.0, 7.36, 18.05], [0.0, 5.89, 20.13], [2.08, 10.3, 20.13], [2.08, 8.83, 22.21], [0.0, 7.36, 22.21], [0.02, 5.88, 24.24], [2.08, 10.26, 24.33], [2.21, 8.81, 26.47], [0.0, 7.52, 26.24], [-0.1, 5.63, 27.81], [2.15, 10.33, 28.55], [-0.0, 11.35, 8.09], [-6.24, 10.12, 7.43], [2.08, 14.7, 9.65], [0.0, 13.24, 9.75], [0.0, 11.75, 11.84], [-6.24, 10.27, 11.78], [2.08, 14.72, 13.89], [0.0, 13.24, 13.89], [0.0, 11.77, 15.97], [-6.24, 10.3, 15.97], [2.08, 14.72, 18.05], [0.0, 13.24, 18.05], [0.0, 11.77, 20.13], [-6.24, 10.3, 20.13], [2.08, 14.72, 22.21], [0.0, 13.24, 22.21], [-0.0, 11.78, 24.32], [-6.27, 10.37, 24.21], [1.98, 14.58, 26.08], [-0.1, 13.19, 26.46], [-0.09, 11.5, 28.46], [-6.16, 9.75, 28.29], [4.16, 5.47, 8.09], [-2.08, 4.23, 7.43], [6.25, 8.82, 9.65], [4.16, 7.35, 9.75], [4.16, 5.87, 11.84], [-2.08, 4.38, 11.78], [6.24, 8.83, 13.89], [4.16, 7.36, 13.89], [4.16, 5.89, 15.97], [-2.08, 4.41, 15.97], [6.24, 8.83, 18.05], [4.16, 7.36, 18.05], [4.16, 5.89, 20.13], [-2.08, 4.41, 20.13], [6.24, 8.83, 22.21], [4.16, 7.36, 22.21], [4.17, 5.92, 24.39], [-2.02, 4.32, 24.32], [6.25, 8.68, 26.39], [4.2, 7.22, 26.65], [4.39, 5.89, 29.05], [-2.19, 4.44, 28.32], [0.1, 9.77, 48.56], [-1.87, 14.59, 48.42], [-2.11, 12.43, 48.51], [-5.82, 10.1, 48.39], [0.13, 11.89, 48.23], [-4.1, 8.93, 48.15], [-2.22, 7.89, 48.38], [2.3, 2.65, 48.01], [2.08, 9.21, 47.99], [0.1, 14.14, 47.95], [-1.05, 9.09, 46.82], [-5.07, 8.0, 46.5], [-2.77, 14.42, 46.49], [-3.14, 9.95, 46.53], [-2.72, 12.11, 46.39], [1.38, 6.23, 46.45], [-4.87, 12.43, 46.21], [-0.59, 11.28, 46.25], [0.93, 8.36, 46.25], [3.33, 2.91, 46.09], [0.14, 5.36, 44.77], [-3.88, 8.85, 44.68], [-1.65, 8.27, 44.7], [1.91, 11.17, 44.49], [2.18, 8.98, 44.43], [-1.95, 14.87, 44.43], [-5.84, 9.74, 44.38], [-2.26, 12.63, 44.21], [-0.05, 12.05, 44.18], [4.28, 3.79, 44.1], [1.04, 6.2, 42.78], [-4.86, 12.56, 42.66], [-3.35, 9.6, 42.64], [0.94, 8.47, 42.62], [-1.23, 8.77, 42.5], [3.0, 2.93, 42.5], [-0.78, 10.91, 42.39], [-1.14, 6.49, 42.36], [1.14, 12.91, 42.34], [-2.89, 11.76, 42.23], [-4.09, 6.78, 40.89], [-6.05, 11.73, 40.84], [2.08, 6.5, 40.8], [-1.85, 12.92, 40.64], [-4.04, 8.98, 40.57], [0.12, 11.92, 40.57], [2.09, 10.93, 40.5], [-1.84, 8.51, 40.34], [-2.03, 6.23, 40.3], [-4.0, 11.18, 40.25], [3.12, 3.26, 38.91], [-0.91, 10.94, 38.8], [1.38, 8.53, 38.78], [1.02, 12.94, 38.75], [1.46, 6.25, 38.64], [-2.77, 12.09, 38.64], [-0.71, 6.55, 38.53], [-4.74, 8.36, 38.5], [-3.23, 14.23, 38.48], [-0.81, 8.81, 38.36], [-4.04, 11.24, 37.03], [0.27, 11.79, 36.98], [2.5, 2.38, 36.94], [-2.25, 8.23, 36.78], [-1.96, 14.87, 36.71], [2.2, 8.98, 36.7], [-1.68, 12.68, 36.64], [1.9, 6.75, 36.47], [-4.2, 9.11, 36.44], [0.11, 9.66, 36.38], [-3.12, 12.07, 35.03], [-0.68, 6.69, 34.94], [0.8, 12.61, 34.92], [-3.24, 14.35, 34.95], [2.94, 2.85, 34.74], [-1.18, 8.83, 34.76], [-4.98, 7.97, 34.68], [-5.32, 12.35, 34.55], [-3.04, 9.93, 34.65], [1.28, 5.83, 34.54], [-0.09, 9.84, 33.08], [-1.93, 14.75, 33.21], [-2.02, 12.48, 33.14], [-6.06, 9.98, 32.8], [0.13, 12.01, 32.85], [-4.07, 8.92, 32.81], [-2.08, 7.97, 32.75], [2.34, 2.59, 32.51], [2.0, 9.11, 32.6], [0.11, 14.22, 32.51], [-1.16, 9.24, 31.22], [-5.2, 7.86, 31.18], [-3.08, 14.42, 31.42], [-3.09, 10.35, 31.56], [-2.59, 12.32, 30.99], [1.35, 6.16, 31.05], [-4.76, 12.56, 30.27], [-0.43, 11.69, 30.65], [0.67, 8.14, 30.87], [3.35, 3.01, 30.66], [0.1, 0.94, 48.56], [-1.87, 5.76, 48.42], [-2.11, 3.6, 48.51], [2.51, 7.16, 48.39], [0.13, 3.06, 48.23], [4.22, 5.98, 48.15], [6.1, 4.95, 48.38], [2.3, 11.48, 48.01], [-6.24, 12.15, 47.99], [0.1, 5.31, 47.95], [7.27, 6.14, 46.82], [3.25, 5.06, 46.5], [-2.77, 5.59, 46.49], [5.18, 7.0, 46.53], [5.61, 9.17, 46.39], [1.38, 15.06, 46.45], [3.46, 9.49, 46.21], [-0.59, 2.45, 46.25], [-7.39, 11.3, 46.25], [3.33, 11.74, 46.09], [0.14, 14.19, 44.77], [4.45, 5.91, 44.68], [6.67, 5.33, 44.7], [1.91, 2.34, 44.49], [-6.14, 11.92, 44.43], [-1.95, 6.04, 44.43], [2.49, 6.8, 44.38], [-2.26, 3.8, 44.21], [-0.05, 3.22, 44.18], [-4.05, 6.74, 44.1], [1.04, 15.03, 42.78], [3.47, 9.62, 42.66], [4.98, 6.66, 42.64], [-7.38, 11.41, 42.62], [7.1, 5.82, 42.5], [3.0, 11.76, 42.5], [-0.78, 2.08, 42.39], [-1.14, 15.31, 42.36], [1.14, 4.08, 42.34], [5.44, 8.82, 42.23], [4.23, 3.84, 40.89], [2.27, 8.79, 40.84], [-6.25, 9.44, 40.8], [-1.85, 4.09, 40.64], [4.28, 6.04, 40.57], [0.12, 3.09, 40.57], [2.09, 2.1, 40.5], [6.48, 5.57, 40.34], [-2.03, 15.05, 40.3], [4.33, 8.23, 40.25], [3.12, 12.08, 38.91], [-0.91, 2.11, 38.8], [-6.94, 11.47, 38.78], [1.02, 4.11, 38.75], [1.46, 15.08, 38.64], [5.55, 9.15, 38.64], [-0.71, 15.38, 38.53], [3.58, 5.42, 38.5], [-3.23, 5.4, 38.48], [7.52, 5.87, 38.36], [4.29, 8.3, 37.03], [0.27, 2.96, 36.98], [2.5, 11.21, 36.94], [6.08, 5.28, 36.78], [-1.96, 6.04, 36.71], [-6.12, 11.92, 36.7], [-1.68, 3.85, 36.64], [-6.42, 9.69, 36.47], [4.13, 6.17, 36.44], [0.11, 0.83, 36.38], [5.17, 9.16, 35.05], [-0.69, 15.55, 34.98], [0.84, 3.69, 34.93], [-3.23, 5.53, 34.89], [2.92, 11.71, 34.8], [7.18, 5.9, 34.78], [3.41, 5.02, 34.59], [2.96, 9.39, 34.64], [5.3, 7.03, 34.63], [1.28, 14.75, 34.5], [0.18, 0.78, 33.13], [-1.88, 5.83, 33.13], [-2.04, 3.51, 33.12], [2.25, 6.96, 32.91], [0.11, 3.01, 32.86], [4.3, 6.14, 32.8], [6.24, 5.13, 32.82], [2.27, 11.4, 32.7], [-6.13, 12.09, 32.35], [0.17, 5.21, 32.53], [7.3, 6.2, 31.22], [3.33, 5.17, 31.04], [-2.85, 5.56, 31.21], [5.24, 6.99, 30.7], [5.71, 9.2, 30.94], [1.4, 14.98, 30.98], [3.59, 9.4, 31.26], [-0.57, 2.4, 30.91], [-7.45, 11.26, 30.61], [3.42, 11.6, 30.89]], "largest_force_eV_per_A": 0.031}, "notes_on_the_results": {"warnings": ["In the slab of Dy₂O₃, the elements' potentials have shifted from the bulk's by amounts that differ by 0.26 eV, and their mean places its edges."]}, "run_times": ["structure search with the learned potential PET-MAD and D3 (332 atoms): 904 s on 16 vCPUs (Intel Xeon).", "r²SCAN+rVV10 potentials and edges of a bulk crystal in our DFT code, 2 runs (2 to 40 atoms): 9 to 13 s each on 16 vCPUs (AMD EPYC, Intel Xeon).", "HSE06 band edges of a bulk crystal in our DFT code (2 atoms): 19 s on 16 vCPUs (Intel Xeon).", "HSE06 band edges of a bulk crystal in our DFT code (40 atoms): 116 s on 60 vCPUs (AMD EPYC).", "r²SCAN+rVV10 relaxation of a slab in our DFT code, 5 runs (132 to 332 atoms): 177 to 1,597 s each on 16 vCPUs (AMD EPYC).", "r²SCAN+rVV10 single point of a slab in our DFT code, 5 runs (132 to 332 atoms): 97 to 958 s each on 16 vCPUs (AMD EPYC, Intel Xeon)."]}